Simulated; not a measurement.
{"formula": "LiLuF4", "space_group": "I4_1/a", "property": "relaxed structure and ground state", "method": {"name": "MS2", "program": "VASP 6.6.1", "in_general": "The crystal is relaxed with density functional theory in VASP, a plane-wave PAW code, using MS2, a meta-GGA functional, with spin. DFT starts from a learned potential's guess (PET-MAD or PET-OMat) where that lies near the starting structure, and from the starting structure too where the guess goes far. A few collinear magnetic orders are tried wherever a moment survives, and the relaxation keeps the starting symmetry unless such an order lowers it. All this is at 0 K, for perfectly ordered crystals, without zero-point energy, spin–orbit coupling, a Hubbard U or long-range dispersion forces. VASP gives the energies, forces and stresses, and our own optimiser moves the atoms and the cell, with the stress corrected for the finite cutoff. In our tests, runs on one structure settled in states up to 0.17 eV per atom apart, and volumes were up to 8% too small."}, "values": {"volume_Å3_per_atom": 11.48, "density_g_per_cm3": 6.22, "formation_energy_eV_per_atom": -3.673, "band_gap_eV": 7.46, "least_direct_gap_eV": 7.5, "magnetic_order": "none"}, "structure": {"origin_choice": 2, "cell": {"a": 5.12, "c": 10.51}, "sites": [["Li", "4a", 0, 0.25, 0.125], ["Lu", "4b", 0, 0.25, 0.625], ["F", "16f", 0.1664, 0.033, 0.7942]], "relaxed_in": "MS2", "starting_structure": "a guess, made by putting other elements into another crystal's structure, and relaxing or resizing it with learned potentials", "before_relaxation": {"space_group": "I4_1/a", "origin_choice": 2, "cell": {"a": 5.132, "c": 10.507}, "sites": [["Li", "4a", 0, 0.25, 0.125], ["Lu", "4b", 0, 0.25, 0.625], ["F", "16f", 0.1673, 0.0328, 0.7937]]}}, "notes_on_the_results": {"notes": ["Relaxed LiLuF₄: space group I4_1/a, 12 atoms in the primitive cell, 11.48 Å³ per atom, 6.22 g/cm³", "Neighbours: Li has 4 F at 1.88 Å [LiF₄ tetrahedron, angles 102 to 126°]. Lu has 8 F (4 at 2.21 and 4 at 2.26 Å) [LuF₈ triangular dodecahedron]. F has 1 Li at 1.88 Å and 2 Lu at 2.21 and 2.26 Å. The shortest Li–Lu distance is 3.62 Å, Li–Li 3.67 Å and Lu–Lu 3.67 Å.", "Formation energy: −3.673 eV per atom, from bcc Li (space group Im-3m), hcp Lu (space group P6_3/mmc) and F₂ molecules.", "Magnetism: no moments survive from a start with parallel spins.", "Band gap (MS2): 7.46 eV, indirect, from a point near k = (0.53, 0.19, 0) to Γ. The least direct gap is 7.50 eV, at Γ. Here k is in the reciprocal axes of the conventional cell."]}, "run_times": {"this_calculation": ["The learned potential PET-MAD, first guess at the structure, which DFT may not use (12 atoms): 15 s on 4 vCPUs (Intel Xeon).", "VASP, MS2 single point, 2 runs (12 atoms): 4.5 min (32 k-points, spin-polarised, light settings) and 5.5 min (128 k-points) on 4 vCPUs (AMD EPYC).", "The learned potential PET-OMat, finite-difference Hessian to precondition DFT's relaxation (12 atoms): 10 s on 4 vCPUs (Intel Xeon).", "VASP, MS2 relaxation (12 atoms, 32 k-points, 3 steps): 4.3 min on 16 vCPUs (AMD EPYC).", "VASP, MS2 single point with band energies (12 atoms, 75 k-points, bands at 94 k-points): 3.0 min on 16 vCPUs (AMD EPYC).", "Together these used 2.6 vCPU-hours."]}}